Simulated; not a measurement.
{"series": "Ir clusters on Si(100)-(2×1), with one OH and one H on each dimer, and every OH on the same side of the row", "what_changes": "the number of atoms", "about": "These values are gathered from the members' own records, and the series may have further members that aren't given here. A pair of members is compared in the methods that have both. The methods disagree on it if two put it in opposite orders, each by more than any stated margin, and it's otherwise too close to tell if one is within that margin. Signs are counted likewise. A percentage is null where the mean size is within the margin. Agreement between methods doesn't show that they're right.", "quantities": [{"quantity": "energy per atom over the bulk metal, in eV", "methods_and_checks": ["Slab DFT in our DFT code, on the lowest flat and heaped clusters that a search with learned potentials and DFT found. Each semilocal method relaxed those, and any hybrid's or VASP's values are single points. A positive binding is a gain. One that breaks or much stretches a bond of the slab counts as reacted, and is used only where no other was found, or where most clusters react. A cluster is heaped if an atom sits on top of others, or stands over 1.2 Å above one and clearly further from the slab, so an upright one counts. Any other is called flat, and can be tilted, puckered or even three-dimensional. Either may be a saddle. This method missed our own marks against measurements. In r²SCAN+rVV10, dimers' binding on metals had a median error of 47% (0.09 eV; always guessing the measured median gives 34%), too strong in 6 of 14, with the right sign in 10 of 11 changes over 0.1 eV. Lone atoms' binding, nearly all on metals, had a median error of 26% (0.53 eV; always guessing the measured median gives 15%), too strong in 21 of 26, with the right sign in 48 of 62 changes over 0.1 eV. Whether the flat cluster of six is the lower gave the observed wetting in 50 of 59 pairs, and wrongly said 'wets' in 9 and 'does not wet' in 0, while guessing that metals alone are wetted gets 50. No nitride, silica or passivated face was among these. The search can miss a form's lowest cluster, and the slab, its mesh or a sheet's cell can be too small. A search of twice the effort from another seed, on 25 random pairs whose surface mostly stays intact, ended over 0.1 eV lower for 8 of 129 structures and as much higher for 1 (by at most 1.2 eV, or 11% of that one's binding against free atoms). It found 6 forms that the first hadn't, and missed 3. With a denser mesh (and a metal one layer thicker) or a wider sheet, the binding per atom of 12 clusters of four against free atoms moved by at most 0.09 eV (2%). Heaped less flat moved by at most 0.11 eV (10% of its mean size), but for one case whose new search missed the lowest heap, by 2.0 eV."], "members": [{"member": "2 atoms", "note": "The cluster that the energies use lies wholly beneath the slab's top layer, so they say nothing of how the metal binds to this surface or wets it. The surface reacts, and a lower structure may well have been missed.", "r²SCAN+rVV10": 1.19, "PBEsol": 0.96, "rev-vdW-DF2": 1.12}, {"member": "3 atoms", "note": "The surface reacts, and a lower structure may well have been missed.", "r²SCAN+rVV10": 0.7, "PBEsol": 0.6, "rev-vdW-DF2": 0.71}], "agreement": {"margin": 0.04, "all methods": {"on_each_member's_sign": {"agree": 2, "disagree": 0}, "on_each_pair's_order": {"agree": 1, "disagree": 0}}, "PBEsol against r²SCAN+rVV10": {"on_each_member's_sign": {"agree": 2, "disagree": 0}, "on_each_pair's_order": {"agree": 1, "disagree": 0}, "mean_difference": -0.165, "mean_absolute_difference_as_percent_of_the_mean_size": 17.5, "mean_absolute_difference_in_changes_between_members_as_percent_of_their_mean_size": 26.5}, "rev-vdW-DF2 against r²SCAN+rVV10": {"on_each_member's_sign": {"agree": 2, "disagree": 0}, "on_each_pair's_order": {"agree": 1, "disagree": 0}, "mean_difference": -0.03, "mean_absolute_difference_as_percent_of_the_mean_size": 4.2, "mean_absolute_difference_in_changes_between_members_as_percent_of_their_mean_size": 16.3}}}]}